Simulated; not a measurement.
{"formula": "Fr2Gd6N2Te7", "space_group": "C2/m", "property": "magnetic ordering temperature, exchange couplings and magnons", "method": {"name": "r²SCAN+rVV10 fit to collinear orders' energies, with a classical Monte Carlo", "program": "The DFT code and UppASD 6.0.2", "known_error": "Our tests had too few crystals with such spins to give its error."}, "notes": ["These values belong to the calculated collinear order, which may well not be the real one, and another order would have others.", "The couplings are from the energies of collinear orders, with the relaxed crystal held. 20 runs were made, in cells of up to 34 atoms. The k-meshes have 12 to 20 points.", "The magnons are from linear spin-wave theory without anisotropy.", "The Curie–Weiss temperature is much rougher than an ordering temperature, and can have the wrong sign where couplings compete.", "A coupling's neighbours are the number of such pairs that an atom of its first site has, on average.", "With the same couplings, quantum spins S would have mean-field and Curie–Weiss temperatures (S + 1)/S times as large as these classical ones.", "The model leaves out the spins' dipolar energy, which matters where they order at a few kelvin.", "An element's sites are numbered as they come in the structure.", "The values leave out spin–orbit coupling.", "The remaining notes are on the crystal's structure and ground state.", "Nearly all the compounds of Fr from which the hull is built are copies of like elements' compounds, so a missing competing phase is likelier than usual.", "Without spin–orbit coupling, a narrow gap in r²SCAN+rVV10 of a compound of Sb, Te, Hg or Tl can be too wide as well as too narrow.", "With spin–orbit coupling a gap in r²SCAN+rVV10 is usually too narrow, so it needn't be nearer the real one than the gap without.", "r²SCAN+rVV10 can choose the wrong magnetic order, or give one to a crystal that really has none."], "caution": "Some of these results are doubtful; see the notes after them.", "structure": {"cell": {"a": 24.091, "b": 4.239, "c": 11.524, "beta": 103.96}, "sites": [["Fr", "4i", 0.0665, 0, 0.6962], ["Gd", "4i", 0.1655, 0, 0.3894], ["Gd", "4i", 0.2164, 0, 0.1312], ["Gd", "4i", 0.4092, 0, 0.8639], ["N", "4i", 0.1383, 0, 0.1949], ["Te", "2a", 0, 0, 0], ["Te", "4i", 0.24, 0, 0.6615], ["Te", "4i", 0.3358, 0, 0.0561], ["Te", "4i", 0.424, 0, 0.5978]], "relaxed_in": "r²SCAN+rVV10", "starting_structure": "a guess, made by putting other elements into another crystal's structure, with its cell estimated from like compounds, by learned potentials and a fit to DFT's volumes"}, "values": {"neel_temperature_K": 5.1, "mean_field_temperature_K": 8.9, "curie_weiss_temperature_K": -7.8, "model_keeps_the_order": true, "magnon_bandwidth_meV": 0.95, "fastest_magnon_speed_km_per_s": 0.23, "slowest_magnon_speed_km_per_s": 0.16, "mean_spins_with_what_they_induce_μB": {"Gd1": 7.0, "Gd2": 7.0, "Gd3": 7.0}, "chief_couplings": [{"pair": "Gd1–Gd2", "distance_Å": 3.48, "neighbours": 1, "spins": "parallel", "J_meV": 0.08}, {"pair": "Gd1–Gd2", "distance_Å": 5.96, "neighbours": 2, "spins": "opposed", "J_meV": -0.25}, {"pair": "Gd1–Gd3", "distance_Å": 3.7, "neighbours": 2, "spins": "parallel", "J_meV": 0.06}, {"pair": "Gd1–Gd1", "distance_Å": 4.24, "neighbours": 2, "spins": "parallel", "J_meV": 0.37}, {"pair": "Gd1–Gd1", "distance_Å": 4.75, "neighbours": 2, "spins": "opposed", "J_meV": -0.58}, {"pair": "Gd3–Gd3", "distance_Å": 4.24, "neighbours": 2, "spins": "parallel", "J_meV": -0.42}, {"pair": "Gd3–Gd3", "distance_Å": 4.73, "neighbours": 1, "spins": "opposed", "J_meV": -0.88}, {"pair": "Gd3–Gd3", "distance_Å": 6.35, "neighbours": 2, "spins": "opposed", "J_meV": -0.87}, {"pair": "Gd2–Gd2", "distance_Å": 4.32, "neighbours": 2, "spins": "opposed", "J_meV": -0.19}, {"pair": "Gd2–Gd3", "distance_Å": 6.16, "neighbours": 1, "spins": "opposed", "J_meV": -0.59}]}, "ground_state": {"method": "r²SCAN+rVV10", "program": "dft", "energy_above_hull_meV_per_atom": 0, "magnetic_order": "antiferromagnetic", "kind_of_order_is_decided_in_this_method": false}, "notes_on_the_results": {"notes": ["They are fitted to E = −Σ J e·e over pairs of unit vectors, so a positive J favours parallel spins. There are 15 couplings, out to 7.5 Å, which take in those of longer bonds. Of the couplings, 5 are too small to tell from none, and taken as none. The fit has no separate term for 3 bonds within that reach, the shortest at 7.05 Å, so their couplings are either missing or taken in by others. The fit misses the energies by 0.04 meV per spin, where those energies span 2.2 meV per spin. So large a misfit could hide weak couplings that matter, so the results are rough.", "All of one atom's couplings add up to: Gd1 +2.59, Gd2 +1.54, Gd3 +2.49 meV. In such a sum each counts as positive where it favours this order. In the model, parallel spins lie 2.1 meV per spin above this order, with the structure held.", "In the model this order is stable against every small turn, so no spiral, canting or other order lies lower.", "The remaining notes are on the crystal's structure and ground state.", "The magnetic order is undecided, since the lowest states are too close to rank with confidence.", "The gap depends on the order: in r²SCAN+rVV10 and on the same k-points, another state, with a net moment of 14.0 μB per formula unit, has a gap that is 0.11 eV narrower.", "The ground state's band edges weren't searched for again with spin–orbit coupling, so its gap with that may be too wide."]}, "run_times": {"this_property": ["r²SCAN+rVV10 single point, 20 runs (spin-polarised): from 61 s (17 atoms, 20 k-points) to 11 min (34 atoms, 12 k-points) on 16 vCPUs (Intel Xeon), summing to 74 min.", "UppASD, classical Heisenberg Monte Carlo temperature scan with the model's ground state and spin waves (6 spins and 23 couplings per cell, supercells of some thousands of spins): 19 s on 16 vCPUs (AMD EPYC).", "Together these used 20 vCPU-hours."]}}